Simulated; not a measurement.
{"formula": "Ti6IrP2", "space_group": "P-62m", "property": "orbital make-up of the electronic states", "method": {"name": "r²SCAN, with Löwdin's projections of the states", "program": "our DFT code", "known_error": "In our tests on 61 crystals, our DFT code and VASP agreed within 0.05 eV on a centre and 1 point on a share nine times in ten, but another choice of orbitals often changes a share by 10 to 60% of itself, and typically moves a centre by 0.1 eV, or by 0.3 for an early metal's d and 0.7 for a metal's p."}, "notes": ["Our DFT code projects the states on free atoms' orbitals, made orthogonal by Löwdin's method, and our own script averages over energy, so counts and shares are approximate.", "A shell's centre is the mean energy of the middle 80% of its filled states, over all its element's atoms, and its marks are the means around their 10% and 90% points. Its count includes its share of the bonds, so a formally empty shell has one too.", "Energies are from the Fermi level, and states are counted down to −12 eV, or −17 for Ti 3d and P 3p. A shell may have gaps between its marks, so its centre is a mean and needn't be a level. Weight in a distant band can pull a mark far out, and the centre too.", "Densities of states are of both spins, and are converged to about 5%, except beside narrow peaks and in dips. Those at the Fermi level are averaged over about 0.1 eV, so beside a steep edge they take in its tail.", "The rest of the states lies in shells that aren't named, such as most elements' outer s, or in no orbital, as between the atoms. Most metals' empty p shells aren't projected on, so their neighbours' counts and shares take in part of that weight.", "These states are calculated without spin–orbit coupling, which would split Ir 5d."], "caution": "The crystal's structure or ground state is in some doubt; see the notes after the results.", "values": {"filled_shells": {"Ti 3d": {"electrons_per_atom": 3.0, "centre_eV": -1.75, "lower_mark_eV": -4.6, "upper_mark_eV": -0.3}, "Ir 5d": {"electrons_per_atom": 7.9, "centre_eV": -3.75, "lower_mark_eV": -4.7, "upper_mark_eV": -2.4}, "P 3p": {"electrons_per_atom": 3.9, "centre_eV": -4.17, "lower_mark_eV": -5.6, "upper_mark_eV": -2.2}}, "states_at_the_fermi_level_per_eV_per_atom": 0.74, "mean_states_per_eV_per_atom_in_ranges_from_the_fermi_level": {"−1.5 to 0 eV": 0.98, "−0.3 to 0 eV": 0.91, "0 to 0.3 eV": 0.64, "0 to 1.5 eV": 0.76}, "shares_at_the_fermi_level_percent": {"Ti 3d": 85, "Ir 5d": 4, "P 3p": 2, "the rest": 9}, "states_at_the_fermi_level_per_eV_per_atom_of_its_element": {"Ti 3d": 0.95, "Ir 5d": 0.27, "P 3p": 0.055}}, "structure": {"cell": {"a": 6.903, "c": 3.359}, "sites": [["Ti", "3f", 0.4171, 0, 0], ["Ti", "3g", 0.7329, 0, 0.5], ["Ir", "1a", 0, 0, 0], ["P", "2d", "1/3", "2/3", 0.5]], "relaxed_in": "r²SCAN", "starting_structure": "a guess, made by putting other elements into a structure that a learned potential had relaxed, and scaling its cell"}, "ground_state": {"method": "r²SCAN", "program": "our DFT code", "energy_above_hull_meV_per_atom": 91, "magnetic_order": "antiferromagnetic"}, "notes_on_the_results": {"notes": ["Within 1.5 eV of the Fermi level the density of states, per eV and atom and averaged over about 0.1 eV, is highest (1.31) at −0.80 eV. It stays above half of that from −1.38 to +0.13 eV. Within 1.5 eV of the Fermi level it is lowest (0.49) at +0.60 eV.", "The remaining notes are on the crystal's structure and ground state.", "Only some starts reach its moments, and DFT often gives such a metal moments that the real one lacks, so this one's may not be real.", "In its magnetic order, a distortion strains the crystal by up to 0.2%, which is averaged out in the structure that is given."]}, "run_times": {"this_property": ["Our DFT code, r²SCAN single point with density of states (18 atoms, 6×6×6 k-mesh, 11×11×11 k-mesh for the density of states, spin-polarised): 2.6 min on 16 vCPUs (AMD EPYC)."]}}